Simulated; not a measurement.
{"formula": "Fr2AgCl5", "space_group": "I4mm", "property": "effective masses", "method": {"name": "r²SCAN+rVV10 without spin–orbit coupling or phonons, as the bare bands' conductivity masses, averaged over each edge's carriers at 300 K", "program": "The DFT code and BoltzTraP2 26.3.1"}, "notes": ["A carrier's mass is the harmonic mean over directions.", "The distance to the next band is the least at one k-point, among the states within 0.1 eV of the edge.", "Values are capped at 50 mₑ. A heavier mass is only rough, and the interpolation's noise can make it far too light.", "Coordinates of k are in the reciprocal axes of the conventional cell.", "The remaining notes are on the crystal's structure and ground state.", "Nearly all the compounds of Fr from which the hull is built are copies of like elements' compounds, so a missing competing phase is likelier than usual."], "caution": "Some of these results are doubtful; see the notes after them.", "values": {"electron_mass_mₑ": 6.7, "electron_masses_by_direction_mₑ": {"in the ab plane": 4.5, "along c": "over 50"}, "electron_density_of_states_mass_mₑ": 9.3, "effective_density_of_conduction_states_at_300_K_per_cm3": 7.1e+20, "conduction_bottom_at": "zone-boundary point k = (0.5, 0.5, 0.5)", "distance_to_the_next_conduction_band_eV": 4.14, "hole_mass_mₑ": 2.2, "hole_masses_by_direction_mₑ": {"in the ab plane": 3.2, "along c": 1.4}, "hole_density_of_states_mass_mₑ": 2.6, "effective_density_of_valence_states_at_300_K_per_cm3": 1.1e+20, "valence_top_at": "Γ", "distance_to_the_next_valence_band_eV": 0.22}, "structure": {"cell": {"a": 7.25, "c": 10.21}, "sites": [["Fr", "4b", 0, 0.5, 0], ["Ag", "2a", 0, 0, 0.231], ["Cl", "2a", 0, 0, 0.9551], ["Cl", "8c", 0.2283, 0.2283, 0.2532]], "relaxed_in": "r²SCAN+rVV10", "starting_structure": "a guess, made by putting other elements into another crystal's structure, with its cell estimated from like compounds, by learned potentials and a fit to DFT's volumes"}, "ground_state": {"method": "r²SCAN+rVV10", "program": "dft", "energy_above_hull_meV_per_atom": 60, "magnetic_order": "none"}, "notes_on_the_results": {"notes": ["Electrons, whose edge lies at the zone-boundary point k = (0.5, 0.5, 0.5): 4.51 mₑ in the ab plane and 150 along c, with a harmonic mean of 6.66. Their density-of-states mass, with all bands and valleys, is 9.31 mₑ. At the edge's own wavevector, the next band lies 5.52 eV higher. Among the states within 0.1 eV of the edge, that vertical distance falls to about 4.14 eV.", "The gap of these bands, 0.53 eV, is well under HSE06's with spin–orbit coupling, 1.01, so their edges may be other states than the real ones, or have other shapes.", "The remaining notes are on the crystal's structure and ground state.", "At its size, the gap in r²SCAN+rVV10 is typically 20 to 40% too narrow, by our tests, and can be under half the real one."], "on_the_method": {"known_error": "We have no test on bands as narrow as its electrons', whose masses depend strongly on the functional, and whose real carriers often hop as small polarons."}}, "run_times": {"this_property": ["r²SCAN+rVV10 single point with band energies (8 atoms, 5×5×5 k-mesh, bands at 27 k-points): 76 s on 4 vCPUs (Intel Xeon).", "r²SCAN+rVV10 single point with band energies, 4 runs (8 atoms, 5×5×5 k-mesh): from 31 s (bands at 158 k-points) to 57 s (bands at 320 k-points) on 16 vCPUs (Intel Xeon), summing to 2.9 min.", "BoltzTraP2, band interpolation and Boltzmann transport (8 atoms, 4 bands, 257 irreducible k-points): 3 s on 4 vCPUs (AMD EPYC).", "Together these used 52 vCPU-minutes."]}}